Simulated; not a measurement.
{"material": "Fm-3m KI(100) on Pnna GeAsSe(001)", "family": "junctions of semiconductors and insulators", "design": {"substrate": "GeAsSe", "film": "KI", "fit": 1}, "method": "One abrupt interface between two stoichiometric slabs in vacuum, at 0 K, with the film strained to the substrate. Indices are on the axes of each space group's standard setting. Each crystal was relaxed beforehand in r²SCAN+rVV10 in VASP. The learned potential PET-MAD ranked its faces and endings, and with D3 chose the arrangement, and but for magnetic metals and some other magnets set the film's thinning and inner displacements and each slab's far face, which DFT holds as they are. r²SCAN+rVV10 in our DFT code (PAW, 480 eV, dipole correction) relaxed up to 6 Å on each side of the interface, and the same atoms of each slab alone, for up to three pairs of endings. The values are those of the pair with the highest work of separation less the cost of its two cuts, which is the potential's less what the bare slabs gain in DFT. Band edges are those of the unstrained bulk crystals in HSE06, plus any spin–orbit shift from r²SCAN in VASP, lined up by the atoms' potentials in each slab's middle, and followed to the interface along any field there.", "check_against_measurements": {"summary": "The valence offsets were compared with published measurements on 103 pairs, whatever face was measured, and the conduction offsets on 40, many of them derived from measured gaps. They were 0.91 and 0.93 eV off (root mean square). Half of the valence offsets were within 0.38 eV, but 19 missed by over 1 eV, and the worst by 3.9 eV. Sorted afterwards, those with a face that is said to be made neutral by a partly filled plane, or with a warning of a field, did no better than predicting no change, and those with a gap of over 6 eV were about 1.2 eV off. The work and the dipole are unchecked. About a fifth of the library was added after this comparison: most of its magnets, ordered alloys and semimetals, every crystal of over 24 atoms, and those with Pr, Nd or a noble gas.", "properties": {"valence offset": {"bar": "missed, with a mean error in a change of 0.92 eV, against a bar of 0.35 and 1.76 for predicting no change", "least_change_taken_as_resolved": "0.95 eV"}, "conduction offset": {"bar": "missed, with a mean error in a change of 0.70 eV, against a bar of 0.35 and 1.42 for predicting no change", "least_change_taken_as_resolved": "0.95 eV"}}}, "known_limit": "Our DFT code often warns that a k-mesh, which is shifted off Γ, lacks the crystal's symmetry. For 107 bulk crystals with that warning, the HSE06 gaps were within 0.1 eV of VASP's. Its effect on the slabs is untested.", "warnings": ["Nothing tests how far the two crystals would react in time, or whether this interface could be grown. Other faces, endings or oxygen contents can give very different values."], "substrate": {"formula": "GeAsSe", "space_group": "Pnna", "lattice_lengths_A": [5.091, 10.189, 11.843], "face": "(001)", "cells_in_the_ending": 1, "outer_planes_before_relaxing": "As₂Se₂, Ge₃ at 1.6 Å, Ge at 1.8 Å", "on_the_relaxed_bare_face": "each element's outermost atom lies at a depth of 0.0 Å for Se, 0.3 Å for As and 1.5 Å for Ge", "hse06_gap_eV": 2.28, "r2scan_rvv10_gap_without_spin_orbit_coupling_eV": 1.83, "spin_orbit_coupling_included": true, "bare_ionisation_energy_eV": 6.04, "bare_electron_affinity_eV": 3.76}, "film": {"formula": "KI", "space_group": "Fm-3m", "lattice_lengths_A": [7.013, 7.013, 7.013], "face": "(100)", "cells_in_the_ending": 1, "outer_planes_before_relaxing": "KI, KI at 3.5 Å", "on_the_relaxed_bare_face": "each element's outermost atom lies at a depth of 0.0 Å for I and 0.1 Å for K", "note": "The lattice lengths are the unstrained crystal's, and the bare levels the strained film's.", "hse06_gap_eV": 4.71, "r2scan_rvv10_gap_without_spin_orbit_coupling_eV": 4.57, "spin_orbit_coupling_included": true, "bare_ionisation_energy_eV": 5.97, "bare_electron_affinity_eV": 1.26}, "fit": "2 cells of KI(100) on 1 of GeAsSe(001), with [011] along [100], in 51.9 Å² and 72 atoms; the film is strained by +2.7% and +2.7% in the plane and −0.4% along its normal", "values": {"valence_offset_eV": -0.07, "conduction_offset_eV": 2.37, "work_of_separation_J_per_m2": 0.21, "shortest_distance_across_A": 3.77, "interface_dipole_eV": -0.13, "alignment": "between types I and II, as the two valence edges are nearly level"}, "standard_errors": {}, "definitions": {"valence_offset_eV": "The film's valence edge less the substrate's.", "conduction_offset_eV": "The film's conduction edge less the substrate's.", "work_of_separation_J_per_m2": "The energy to part the interface into two relaxed slabs, with the film still strained.", "shortest_distance_across_A": "The shortest distance between an atom of the substrate and one of the film.", "interface_dipole_eV": "How far joining raises the film's levels against the substrate's, from where a common vacuum level puts them."}, "search": ["the learned potential PET-MAD, with D3's dispersion, relaxed 32 placings, and has a work of separation of 0.24 J/m² for this one", "GeAsSe ends, before relaxing and in one cell of its face, in As₂Se₂, Ge₃ at 1.6 Å, Ge at 1.8 Å", "KI ends, before relaxing and in one cell of its face, in KI, KI at 3.5 Å"], "other_endings": [], "bonding": "shortest distance across 3.77 Å (K–Se, the film's atom first); contacts within 1.17 times their covalent radii and 0.7 Å of both atoms' shortest: K–Se 1.9 per nm² at 3.77 Å", "structure": {"cell_A": [[5.091, 0.0, 0.0], [0.0, 10.189, 0.0], [0.0, 0.0, 56.0]], "symbols": "Se Se As As Ge Ge Ge Ge As As Se Se Se Se As As Ge Ge Ge Ge As As Se Se Se Se As As Ge Ge Ge Ge As As Se Se Se Se As As Ge Ge Ge Ge As As Se Se K I K I K I K I K I K I K I K I K I K I K I K I", "substrate_atoms": 48, "positions_from_the_learned_potential_A": [[4.74, 1.58, 7.13], [2.9, 8.61, 7.13], [0.4, 5.96, 7.41], [2.15, 4.23, 7.41], [3.82, 10.19, 8.61], [1.52, 7.64, 8.81], [1.03, 2.56, 8.81], [3.82, 5.1, 9.01], [0.41, 9.31, 10.21], [2.15, 0.88, 10.21], [4.72, 3.49, 10.49], [2.92, 6.7, 10.49], [0.36, 6.69, 13.11], [2.18, 3.5, 13.11], [4.69, 0.87, 13.34], [2.95, 9.32, 13.34], [1.27, 5.09, 14.59], [3.6, 2.55, 14.77], [4.04, 7.64, 14.77], [1.27, 0.0, 14.95], [4.69, 4.22, 16.2], [2.95, 5.97, 16.2], [0.36, 8.6, 16.43], [2.18, 1.59, 16.43], [4.73, 1.59, 19.03], [2.91, 8.6, 19.03], [0.4, 5.97, 19.27], [2.15, 4.22, 19.27], [3.82, 0.0, 20.52], [1.5, 7.64, 20.69], [1.05, 2.55, 20.69], [3.82, 5.09, 20.87], [0.4, 9.32, 22.12], [2.15, 0.87, 22.12], [4.73, 3.5, 22.35], [2.91, 6.69, 22.35], [0.38, 6.68, 24.97], [2.17, 3.49, 25.0], [4.69, 0.88, 25.26], [2.95, 9.32, 25.21], [1.25, 5.09, 26.47], [3.57, 2.55, 26.67], [4.04, 7.63, 26.62], [1.28, 10.16, 26.82], [4.68, 4.23, 28.07], [2.93, 5.97, 28.05], [0.34, 8.58, 28.3], [2.2, 1.54, 28.34], [2.5, 3.78, 48.83], [5.04, 6.33, 48.87], [5.05, 6.34, 45.38], [2.49, 3.78, 45.36], [2.49, 3.78, 41.88], [5.04, 6.33, 41.88], [5.04, 6.33, 38.38], [2.49, 3.78, 38.38], [2.49, 3.78, 34.89], [5.04, 6.33, 34.91], [5.06, 6.36, 31.39], [2.48, 3.83, 31.5], [2.5, 8.88, 48.83], [5.04, 1.24, 48.87], [5.05, 1.24, 45.38], [2.49, 8.88, 45.36], [2.49, 8.88, 41.88], [5.04, 1.23, 41.88], [5.04, 1.23, 38.38], [2.49, 8.88, 38.38], [2.5, 8.89, 34.89], [5.04, 1.25, 34.87], [5.0, 1.23, 31.24], [2.51, 8.88, 31.51]], "relaxed_positions_A": [[4.74, 1.58, 7.13], [2.9, 8.61, 7.13], [0.4, 5.96, 7.41], [2.15, 4.23, 7.41], [3.82, 10.19, 8.61], [1.52, 7.64, 8.81], [1.03, 2.56, 8.81], [3.82, 5.1, 9.01], [0.41, 9.31, 10.21], [2.15, 0.88, 10.21], [4.72, 3.49, 10.49], [2.92, 6.7, 10.49], [0.36, 6.69, 13.11], [2.18, 3.5, 13.11], [4.69, 0.87, 13.34], [2.95, 9.32, 13.34], [1.27, 5.09, 14.59], [3.6, 2.55, 14.77], [4.04, 7.64, 14.77], [1.27, 0.0, 14.95], [4.69, 4.22, 16.2], [2.95, 5.97, 16.2], [0.36, 8.6, 16.43], [2.18, 1.59, 16.43], [4.73, 1.59, 19.03], [2.91, 8.6, 19.03], [0.4, 5.97, 19.27], [2.15, 4.22, 19.27], [3.82, 0.0, 20.52], [1.5, 7.64, 20.69], [1.05, 2.55, 20.69], [3.82, 5.09, 20.87], [0.4, 9.32, 22.12], [2.15, 0.87, 22.12], [4.73, 3.5, 22.35], [2.91, 6.69, 22.35], [0.37, 6.69, 24.97], [2.18, 3.48, 25.0], [4.7, 0.87, 25.26], [2.95, 9.32, 25.22], [1.25, 5.09, 26.46], [3.58, 2.55, 26.67], [4.03, 7.63, 26.63], [1.29, 10.16, 26.84], [4.68, 4.24, 28.08], [2.93, 5.97, 28.06], [0.34, 8.57, 28.31], [2.19, 1.55, 28.34], [2.5, 3.79, 48.82], [5.04, 6.34, 48.86], [5.05, 6.35, 45.36], [2.49, 3.79, 45.35], [2.49, 3.79, 41.86], [5.04, 6.34, 41.86], [5.04, 6.34, 38.37], [2.49, 3.79, 38.37], [2.49, 3.78, 34.88], [5.04, 6.33, 34.9], [5.05, 6.37, 31.44], [2.48, 3.82, 31.4], [2.5, 8.89, 48.82], [5.04, 1.24, 48.86], [5.05, 1.25, 45.36], [2.49, 8.88, 45.35], [2.49, 8.88, 41.86], [5.04, 1.24, 41.86], [5.04, 1.24, 38.37], [2.49, 8.88, 38.37], [2.49, 8.89, 34.89], [5.04, 1.25, 34.85], [5.0, 1.22, 31.33], [2.51, 8.88, 31.44]], "largest_force_eV_per_A": 0.011}, "run_times": ["structure search with the learned potential PET-MAD and D3 (72 atoms): 135 s on 16 vCPUs (AMD EPYC).", "r²SCAN+rVV10 potentials and edges of a bulk crystal in our DFT code, 2 runs (2 to 24 atoms): 4 to 32 s each on 16 vCPUs (AMD EPYC, Intel Xeon).", "HSE06 band edges of a bulk crystal in our DFT code (24 atoms): 33 s on 60 vCPUs (Intel Xeon).", "HSE06 band edges of a bulk crystal in our DFT code (2 atoms): 7 s on 16 vCPUs (AMD EPYC).", "r²SCAN+rVV10 relaxation of a slab in our DFT code, 3 runs (24 to 72 atoms): 18 to 467 s each on 16 vCPUs (AMD EPYC, Intel Xeon).", "r²SCAN+rVV10 single point of a slab in our DFT code, 3 runs (24 to 72 atoms): 14 to 59 s each on 16 vCPUs (AMD EPYC)."]}